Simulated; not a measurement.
{"formula": "Cu3SiSe2S2", "space_group": "C2", "property": "Bader charges", "method": {"name": "r²SCAN, with Bader's analysis of the density", "program": "our DFT code", "known_error": "In our tests on over 100 crystals, our DFT code's and VASP's mean charges of an element differed by 0.01 e in the median, and by about 0.3 e at most, in perchlorates, where our DFT code's match a calculation with all the electrons."}, "notes": ["A Bader charge is not an oxidation state: in a salt it's usually smaller, and in an alloy it also counts how the atoms share the space.", "Our own script averages the atoms' charges, and gives any maximum of the density on a bond between two like atoms of a non-metal or metalloid to those atoms.", "Electrons between the atoms, as in an electride, count as an atom's unless the density has a maximum there."], "values": {"mean_charges_e": {"Cu": 0.53, "Si": 2.33, "Se": -0.87, "S": -1.09}, "mean_basin_volumes_Å3": {"Cu": 13.9, "Si": 7.8, "Se": 27.1, "S": 23.8}}, "structure": {"cell": {"a": 11.892, "b": 5.319, "c": 5.331, "beta": 116.34}, "sites": [["Cu", "2a", 0, 0, 0], ["Cu", "4c", 0.2501, 0.519, 0.2786], ["Si", "2b", 0, 0.5316, 0.5], ["Se", "4c", 0.1252, 0.2774, 0.8677], ["S", "4c", 0.1191, 0.759, 0.3804]], "relaxed_in": "r²SCAN", "starting_structure": "a guess, made by putting other elements into another crystal's structure, and relaxing or resizing it with learned potentials"}, "ground_state": {"method": "r²SCAN", "program": "our DFT code", "energy_above_hull_meV_per_atom": 4, "magnetic_order": "none"}, "run_times": {"this_property": ["Our DFT code, r²SCAN single point with Bader charges (8 atoms, 600 k-points): 19 s on 16 vCPUs (AMD EPYC)."]}}